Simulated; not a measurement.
{"property": "nucleation of a metal on a surface: a small cluster", "metal": "Re", "atoms": 3, "substrate": "bare tetragonal W₂N(001), of the β-Mo₂N type", "series": ["Re clusters on bare tetragonal W₂N(001), of the β-Mo₂N type, by the number of atoms", "Clusters of 3 atoms on bare tetragonal W₂N(001), of the β-Mo₂N type, by the metal", "Clusters of 3 Re atoms, by the substrate"], "slab": "The slab was cut from the bulk crystal, with 4 atomic layers. The lowest 2 are held at the bulk's places. Its cell has 96 atoms. This ordered crystal is a model of the cubic phase, whose N atoms are disordered. So a structure in which the slab's atoms have moved far can count some of that gain as binding.", "method": "Plane-wave PAW DFT, with a dipole correction, a 3×3 k-mesh and 0.15 eV of Gaussian smearing, from which the energies are extrapolated to none. PBEsol (cutoff 510 eV) chose the structures. r²SCAN+rVV10 (510 eV) and RPBE (510 eV) relaxed those again wherever they give a value, with no wider search. All are on r²SCAN+rVV10's lattice. In the DFT code each final energy had a search for lower electronic states with collinear spins, which doesn't try every magnetic order. There is no spin–orbit, zero-point or thermal term, and no vibrations were calculated. The free atom is in each method's lowest state, which needn't be the real atom's.", "search": "The learned potentials PET-MAD-S v1.6.0 and PET-OMat-S v1.0.0 (with D3) and a third one relaxed 530 random, grown and altered starts, and any that split or came within 4.3 Å of its periodic image was dropped. PBEsol at 450 eV on a 2×2 k-mesh shifted off Γ began to relax 9 of their low structures, and went on with 2, of which 1 had the full settings. A potential also chose some of the relaxations' steps, but every structure here ends on DFT's own forces (at most 0.06 eV/Å, or 0.08 in the other relaxed methods).", "definitions": "On the learned potentials most of this metal's clusters break bonds of this surface, so flat and heaped ones aren't compared. The energies are of the lowest structure that was met by relaxing clusters onto the surface, and include any reaction, so the binding against free atoms is only a lower bound. A positive binding is a gain.", "known_errors": "This method missed our own marks against measurements. In r²SCAN+rVV10, dimers' binding on metals had a median error of 47% (0.09 eV; always guessing the measured median gives 34%), too strong in 6 of 14, with the right sign in 10 of 11 changes over 0.1 eV. Lone atoms' binding, nearly all on metals, had a median error of 26% (0.53 eV; always guessing the measured median gives 15%), too strong in 21 of 26, with the right sign in 48 of 62 changes over 0.1 eV. Whether the flat cluster of six is the lower gave the observed wetting in 50 of 59 pairs, and wrongly said 'wets' in 9 and 'does not wet' in 0, while guessing that metals alone are wetted gets 50. No nitride, silica or passivated face was among these. A search of twice the effort from another seed, on 5 random pairs of this sort, ended over 0.1 eV lower for 3 of 10 structures and as much higher for 1 (by at most 0.6 eV, or 4% of that one's binding against free atoms).", "doubts": ["Some of these results are doubtful; see the notes after them."], "energies_eV": {"binding per atom, against lone adatoms": {"PBEsol": 0.35, "r²SCAN+rVV10": 0.09, "RPBE": 0.05}, "energy per atom over the bulk metal": {"PBEsol": 0.64, "r²SCAN+rVV10": 0.49, "RPBE": 0.56}, "binding per atom, against free atoms": {"PBEsol": 8.15, "r²SCAN+rVV10": 7.47, "RPBE": 6.48}}, "agreement_on_the_sign": {"binding per atom, against lone adatoms": "all 3 methods agree"}, "structures_in_PBEsol": {"surface_cell_ang": [[12.1, 0.0], [0.0, 12.1]], "lowest": {"shape": "a line", "distances_between_neighbours_ang": [2.94, 2.94], "each_atom's_nearest_in_the_slab_ang": ["N 1.95", "N 1.95", "N 1.91, N 1.91"], "heights_over_the_clean_slab's_highest_atom_but_H_ang": [0.8, 0.8, 0.99], "slab_bonds_parted": {"N–W": 8}, "largest_move_of_a_slab_atom_but_H_ang": 2.5, "bader_charge_e": 0.01, "atoms'_Hirshfeld_moments_muB": [0.0, 0.0, 0.0], "moment_of_the_cell_muB": 0.0, "work_function_eV": 4.49, "binding_within_the_cluster_lifted_off_and_frozen_eV": 3.12, "binding_of_that_frozen_cluster_to_the_slab_eV": 21.32, "distance_to_its_periodic_image_ang": 6.2, "atoms_from_its_middle_ang": ["Re -0.03 2.93 -0.06", "Re 0.03 -2.93 -0.06", "Re 0.00 0.00 0.13"], "nearest_slab_atoms_ang": ["N 0.98 -1.48 0.84", "N -0.98 1.48 0.84", "W 1.53 -4.57 -1.23", "W -1.53 4.57 -1.23", "W 1.69 1.50 -1.21", "W -1.69 -1.50 -1.21", "W 1.96 -1.47 -1.04", "W -1.96 1.47 -1.04", "W 1.64 4.65 -1.12", "W -1.64 -4.65 -1.12", "W 0.00 0.00 -2.72", "W -0.03 2.98 -2.93", "W 0.03 -2.98 -2.93"]}}, "lone_adatom": {"binding_against_the_free_atom_eV": {"PBEsol": 7.8, "r²SCAN+rVV10": 7.38, "RPBE": 6.43}, "in_PBEsol": {"each_atom's_nearest_in_the_slab_ang": ["N 1.94"], "heights_over_the_clean_slab's_highest_atom_but_H_ang": [1.05], "slab_bonds_parted": {"N–W": 3}, "largest_move_of_a_slab_atom_but_H_ang": 1.9, "bader_charge_e": -0.19, "atoms'_Hirshfeld_moments_muB": [0.4], "moment_of_the_cell_muB": 0.5, "work_function_eV": 4.11}}, "free_atom's_unpaired_electrons": {"PBEsol": 5.0, "r²SCAN+rVV10": 5.0, "RPBE": 5.0}, "bulk_metal_cohesive_energy_eV": {"PBEsol": 8.79, "r²SCAN+rVV10": 7.96, "RPBE": 7.05}, "clean_slab_in_PBEsol": {"work_function_eV": 4.0}, "other_runs": "Those of the lone adatom, the clean slab and the other references are in this pair's record of two atoms, and each smaller cluster's in its own.", "notes_on_the_results": {"doubts": ["On the learned potentials, bonds of the slab parted under 62% of the clusters of four that were let down on it. Such structures are many, so a lower one may well have been missed, for the lone adatom too.", "The program questioned the state or energy of the lowest cluster in r²SCAN+rVV10 (unconfirmed_state).", "The clean slab is magnetic in r²SCAN+rVV10, which may be an artefact, and the energies there include whatever of that magnetism the metal quenches."]}, "run_times": ["relaxations with a learned potential, and not DFT, 2 runs (99 atoms): 5 to 21 s each on one shared H100.", "search for a cluster's structures on the learned potential PET-MAD-S v1.6.0 (99 atoms): 942 s on 8 vCPUs (AMD EPYC).", "search for a cluster's structures on the learned potential PET-OMat-S v1.0.0 (99 atoms): 679 s on 8 vCPUs (AMD EPYC).", "PBEsol points of a first look at a cluster, in the DFT code, 5 runs (99 atoms): 14 to 20 s each on one H100.", "PBEsol points of a first look at a cluster (first steps chosen on PET-MAD-S v1.6.0, corrected to them), in the DFT code, 3 runs (99 atoms): 21 to 34 s each on one H100.", "PBEsol points of a first look at a cluster (first steps chosen on PET-OMat-S v1.0.0, corrected to them), in the DFT code (99 atoms): 42 s on one H100.", "PBEsol points that relax a cluster (first steps chosen on PET-OMat-S v1.0.0, corrected to them), in the DFT code (99 atoms): 17 s on one H100.", "PBEsol points that relax a cluster (first steps chosen on PET-MAD-S v1.6.0, corrected to them), in the DFT code (99 atoms): 37 s on one H100.", "PBEsol points that relax a cluster, with the search for lower states (first steps chosen on PET-OMat-S v1.0.0, corrected to them), in the DFT code (99 atoms): 40 s on one H100.", "r²SCAN+rVV10 points that relax a cluster, with the search for lower states (first steps chosen on PET-OMat-S v1.0.0, corrected to them), in the DFT code (99 atoms): 180 s on one H100.", "RPBE points that relax a cluster, with the search for lower states (first steps chosen on PET-OMat-S v1.0.0, corrected to them), in the DFT code (99 atoms): 69 s on one H100.", "PBEsol single points of a cluster lifted off its slab, with the search for lower states, in the DFT code (3 atoms): 31 s on one H100."]}